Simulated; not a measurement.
{"formula": "Ba3Ca(CN2)N2", "space_group": "Pnma", "property": "Bader charges", "method": {"name": "r²SCAN, with Bader's analysis of the density", "program": "our DFT code", "known_error": "In our tests on over 100 crystals, our DFT code's and VASP's mean charges of an element differed by 0.01 e in the median, and by about 0.3 e at most, in perchlorates, where our DFT code's match a calculation with all the electrons."}, "notes": ["Sites are numbered by element in the order of the structure's list, and are given only where an element's atoms differ by 0.05 e or more.", "A Bader charge is not an oxidation state: in a salt it's usually smaller, and in an alloy it also counts how the atoms share the space.", "Our own script averages the atoms' charges, and gives any maximum of the density on a bond between two like atoms of a non-metal or metalloid to those atoms.", "The remaining notes are on the crystal's structure and ground state.", "The gap in r²SCAN is typically 20 to 30% too narrow, by our tests."], "values": {"mean_charges_e": {"Ba": 1.36, "Ca": 1.43, "C": 1.58, "N": -1.77}, "charges_of_unlike_sites_e": {"Ba1": 1.38, "Ba2": 1.37, "Ba3": 1.33, "N1": -1.61, "N2": -1.63, "N3": -1.89, "N4": -1.96}, "mean_basin_volumes_Å3": {"Ba": 27.1, "Ca": 14.6, "C": 6.7, "N": 20.9}}, "structure": {"cell": {"a": 12.72, "b": 3.935, "c": 14.876}, "sites": [["Ba", "4c", 0.1011, 0.25, 0.1038], ["Ba", "4c", 0.1226, 0.25, 0.5373], ["Ba", "4c", 0.3369, 0.25, 0.253], ["Ca", "4c", 0.4027, 0.25, 0.8202], ["C", "4c", 0.1649, 0.25, 0.9132], ["N", "4c", 0.0717, 0.25, 0.891], ["N", "4c", 0.2578, 0.25, 0.937], ["N", "4c", 0.2947, 0.25, 0.6865], ["N", "4c", 0.4963, 0.25, 0.1317]], "relaxed_in": "r²SCAN", "starting_structure": "a guess, made by putting other elements into another crystal's structure, and relaxing or resizing it with learned potentials"}, "ground_state": {"method": "r²SCAN", "program": "our DFT code", "energy_above_hull_meV_per_atom": 1, "magnetic_order": "none"}, "run_times": {"this_property": ["Our DFT code, r²SCAN single point with Bader charges (36 atoms, 56 k-points): 28 s on 16 vCPUs (AMD EPYC)."]}}